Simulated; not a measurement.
{"material": "Pnma GeS(001) on P-4m2 CdZnTe₂(100) [zincblende (110)]", "family": "junctions of semiconductors and insulators", "design": {"substrate": "CdZnTe2", "film": "GeS", "fit": 1}, "method": "One abrupt interface between two stoichiometric slabs in vacuum, at 0 K, with the film strained to the substrate. Indices are on the axes of each space group's standard setting. Each crystal was relaxed beforehand in r²SCAN+rVV10 in VASP. The learned potential PET-MAD ranked its faces and endings, and with D3 chose the arrangement, and but for magnetic metals and some other magnets set the film's thinning and inner displacements and each slab's far face, which DFT holds as they are. r²SCAN+rVV10 in our DFT code (PAW, 480 eV, dipole correction) relaxed up to 6 Å on each side of the interface, and the same atoms of each slab alone, for up to three pairs of endings. The values are those of the pair with the highest work of separation less the cost of its two cuts, which is the potential's less what the bare slabs gain in DFT. Band edges are those of the unstrained bulk crystals in HSE06, plus any spin–orbit shift from r²SCAN in VASP, lined up by the atoms' potentials in each slab's middle, and followed to the interface along any field there.", "check_against_measurements": {"summary": "The valence offsets were compared with published measurements on 103 pairs, whatever face was measured, and the conduction offsets on 40, many of them derived from measured gaps. They were 0.91 and 0.93 eV off (root mean square). Half of the valence offsets were within 0.38 eV, but 19 missed by over 1 eV, and the worst by 3.9 eV. Sorted afterwards, those with a face that is said to be made neutral by a partly filled plane, or with a warning of a field, did no better than predicting no change, and those with a gap of over 6 eV were about 1.2 eV off. The work and the dipole are unchecked. About a fifth of the library was added after this comparison: most of its magnets, ordered alloys and semimetals, every crystal of over 24 atoms, and those with Pr, Nd or a noble gas.", "properties": {"valence offset": {"bar": "missed, with a mean error in a change of 0.92 eV, against a bar of 0.35 and 1.76 for predicting no change", "least_change_taken_as_resolved": "0.95 eV"}, "conduction offset": {"bar": "missed, with a mean error in a change of 0.70 eV, against a bar of 0.35 and 1.42 for predicting no change", "least_change_taken_as_resolved": "0.95 eV"}}}, "warnings": ["Under this face, CdZnTe₂'s ordered cell has planes with unlike shares of Cd and Zn, where a random alloy's are alike. So its bare levels and the values belong to this ordering and ending, and needn't be the alloy's.", "CdZnTe₂ is a small ordered cell, which stands for a crystal whose mixed atoms are usually disordered. Its gap and band edges may differ from a random one's by a few tenths of an eV.", "Nothing tests how far the two crystals would react in time, or whether this interface could be grown. Other faces, endings or oxygen contents can give very different values."], "substrate": {"formula": "CdZnTe2", "space_group": "P-4m2", "lattice_lengths_A": [4.431, 4.431, 6.381], "face": "(100)", "cells_in_the_ending": 1, "outer_planes_before_relaxing": "CdTe, ZnTe at 2.2 Å", "on_the_relaxed_bare_face": "each element's outermost atom lies at a depth of 0.0 Å for Te, 0.7 Å for Cd and 2.3 Å for Zn", "hse06_gap_eV": 1.53, "r2scan_rvv10_gap_without_spin_orbit_coupling_eV": 1.36, "spin_orbit_coupling_included": true, "bare_ionisation_energy_eV": 5.32, "bare_electron_affinity_eV": 3.79}, "film": {"formula": "GeS", "space_group": "Pnma", "lattice_lengths_A": [10.519, 3.602, 4.409], "face": "(001)", "cells_in_the_ending": 1, "outer_planes_before_relaxing": "Ge, S₂ at 1.6 Å, Ge at 2.2 Å", "on_the_relaxed_bare_face": "each element's outermost atom lies at a depth of 0.0 Å for Ge and 1.2 Å for S", "note": "The lattice lengths are the unstrained crystal's, and the bare levels the strained film's.", "hse06_gap_eV": 1.69, "r2scan_rvv10_gap_without_spin_orbit_coupling_eV": 1.3, "spin_orbit_coupling_included": true, "bare_ionisation_energy_eV": 5.11, "bare_electron_affinity_eV": 3.42}, "fit": "3 cells of GeS(001) on 4 of CdZnTe₂(100), with [010] along [021], in 113.1 Å² and 200 atoms; the film is strained by +1.3% and −1.8% in the plane and −0.3% along its normal", "values": {"valence_offset_eV": 0.09, "conduction_offset_eV": 0.25, "work_of_separation_J_per_m2": 0.21, "shortest_distance_across_A": 2.78, "interface_dipole_eV": -0.12, "alignment": "between types I and II, as the two valence edges are nearly level"}, "standard_errors": {"work_of_separation_J_per_m2": 0.01, "valence_offset_eV": 0.05, "conduction_offset_eV": 0.05, "shortest_distance_across_A": 0.08}, "definitions": {"valence_offset_eV": "The film's valence edge less the substrate's.", "conduction_offset_eV": "The film's conduction edge less the substrate's.", "work_of_separation_J_per_m2": "The energy to part the interface into two relaxed slabs, with the film still strained.", "shortest_distance_across_A": "The shortest distance between an atom of the substrate and one of the film.", "interface_dipole_eV": "How far joining raises the film's levels against the substrate's, from where a common vacuum level puts them.", "standard_errors": "Rough allowances for tied endings, a field in a slab, charge in r²SCAN's bands or a semimetal's gap on the k-mesh. They aren't statistical, and leave out the method's own error."}, "search": ["the learned potential PET-MAD, with D3's dispersion, relaxed 32 placings of 2 pairs of endings, and has a work of separation of 0.21 J/m² for this one", "CdZnTe₂ ends, before relaxing and in one cell of its face, in CdTe, ZnTe at 2.2 Å", "GeS ends, before relaxing and in one cell of its face, in Ge, S₂ at 1.6 Å, Ge at 2.2 Å", "CdZnTe₂'s indices are on its ordered cell's axes, and its (100) is the (110) face of its parent zincblende"], "other_endings": ["in the same DFT with CdZnTe₂ ending in ZnTe, CdTe at 2.2 Å, which ranks 0.02 J/m² behind: valence offset +0.20 eV, conduction offset +0.36 eV, dipole −0.11 eV and work of separation 0.19 J/m², with a bare ionisation energy of 5.42 eV for CdZnTe₂ and Ge–Zn nearest across (its joined cell's furthest atom, of Ge, moved 0.94 Å)", "another pair of endings ties with the first, in this ranking or in the potential's alone, so its values could have come first"], "bonding": "shortest distance across 2.78 Å (Ge–Cd, the film's atom first); contacts within 1.17 times their covalent radii and 0.7 Å of both atoms' shortest: Ge–Cd 0.9 per nm² at 2.78 Å", "structure": {"cell_A": [[8.861, 6.381, 0.0], [-8.861, 6.381, 0.0], [0.0, 0.0, 60.48]], "symbols": "Zn Te Cd Te Zn Te Cd Te Zn Te Cd Te Zn Te Cd Te Zn Te Cd Te Zn Te Cd Te Zn Te Cd Te Zn Te Cd Te Zn Te Cd Te Zn Te Cd Te Zn Te Cd Te Zn Te Cd Te Zn Te Cd Te Zn Te Cd Te Zn Te Cd Te Zn Te Cd Te Zn Te Cd Te Zn Te Cd Te Zn Te Cd Te Zn Te Cd Te Ge S S Ge Ge S S Ge Ge S S Ge Ge S S Ge Ge S S Ge Ge S S Ge Ge S S Ge Ge S S Ge Ge S S Ge Ge S S Ge Ge S S Ge Ge S S Ge Ge S S Ge Ge S S Ge Ge S S Ge Ge S S Ge Ge S S Ge Ge S S Ge Ge S S Ge Ge S S Ge Ge S S Ge Ge S S Ge Ge S S Ge Ge S S Ge Ge S S Ge Ge S S Ge Ge S S Ge Ge S S Ge Ge S S Ge Ge S S Ge", "substrate_atoms": 80, "positions_from_the_learned_potential_A": [[-2.22, 9.16, 8.54], [-4.43, 8.03, 7.75], [-4.43, 6.47, 10.1], [-2.22, 11.1, 10.26], [-2.22, 9.57, 12.42], [-4.43, 8.11, 12.42], [-4.43, 6.38, 14.63], [-2.22, 11.03, 14.63], [-2.22, 9.57, 16.85], [-4.43, 8.11, 16.85], [-4.43, 6.38, 19.07], [-2.22, 11.03, 19.07], [-2.22, 9.57, 21.28], [-4.43, 8.11, 21.28], [-4.43, 6.4, 23.49], [-2.2, 11.02, 23.53], [-2.17, 9.62, 25.82], [-4.43, 8.22, 25.66], [-4.33, 5.97, 27.21], [-2.18, 10.83, 28.16], [2.21, 2.78, 8.54], [-0.0, 1.64, 7.75], [0.0, 0.09, 10.1], [2.21, 4.72, 10.26], [2.22, 3.19, 12.42], [-0.0, 1.73, 12.42], [0.0, 0.0, 14.63], [2.22, 4.65, 14.63], [2.22, 3.19, 16.85], [-0.0, 1.73, 16.85], [0.0, 0.0, 19.07], [2.22, 4.65, 19.07], [2.22, 3.19, 21.28], [-0.0, 1.73, 21.28], [0.04, 12.71, 23.43], [2.2, 4.65, 23.5], [2.18, 3.31, 25.81], [0.03, 1.73, 25.62], [-0.07, 12.37, 27.34], [2.19, 4.46, 28.14], [2.21, 9.16, 8.54], [-0.0, 8.03, 7.75], [0.0, 6.47, 10.1], [2.21, 11.1, 10.26], [2.22, 9.57, 12.42], [0.0, 8.11, 12.42], [0.0, 6.38, 14.63], [2.22, 11.03, 14.63], [2.22, 9.57, 16.85], [0.0, 8.11, 16.85], [0.0, 6.38, 19.07], [2.22, 11.03, 19.07], [2.22, 9.57, 21.28], [0.0, 8.11, 21.28], [0.01, 6.41, 23.53], [2.26, 11.0, 23.51], [2.22, 9.57, 25.76], [0.01, 8.1, 25.79], [0.05, 6.2, 27.83], [2.25, 11.01, 27.95], [-2.22, 2.78, 8.54], [4.43, 8.03, 7.75], [4.43, 6.47, 10.1], [-2.22, 4.72, 10.26], [-2.22, 3.19, 12.42], [4.43, 8.11, 12.42], [4.43, 6.38, 14.63], [-2.22, 4.65, 14.63], [-2.22, 3.19, 16.85], [4.43, 8.11, 16.85], [4.43, 6.38, 19.07], [-2.22, 4.65, 19.07], [-2.22, 3.19, 21.28], [4.43, 8.11, 21.28], [4.43, 6.35, 23.46], [-2.21, 4.67, 23.45], [-2.23, 3.07, 25.56], [4.4, 8.03, 25.72], [4.43, 5.89, 27.5], [-2.13, 4.43, 27.76], [1.92, 2.02, 52.73], [2.81, 3.91, 51.47], [-2.81, 8.86, 51.43], [1.4, 5.89, 50.96], [-1.55, 10.19, 49.85], [0.11, 4.58, 49.39], [-0.19, 8.27, 49.24], [1.48, 2.65, 48.66], [-1.49, 6.95, 47.66], [2.76, 4.01, 47.09], [-2.84, 8.86, 46.96], [1.41, 5.92, 46.41], [-1.54, 10.18, 45.38], [0.11, 4.61, 44.82], [-0.18, 8.25, 44.75], [1.46, 2.68, 44.21], [-1.48, 6.93, 43.17], [2.76, 3.99, 42.63], [-2.84, 8.86, 42.57], [1.41, 5.92, 42.02], [-1.54, 10.18, 40.98], [0.11, 4.61, 40.43], [-0.18, 8.25, 40.36], [1.46, 2.68, 39.82], [-1.48, 6.93, 38.78], [2.76, 3.99, 38.24], [-2.84, 8.86, 38.17], [1.41, 5.92, 37.62], [-1.54, 10.18, 36.59], [0.12, 4.61, 36.04], [-0.21, 8.26, 35.92], [1.47, 2.69, 35.33], [-1.48, 6.92, 34.34], [2.78, 4.0, 33.75], [-2.89, 8.83, 33.62], [1.46, 5.95, 33.19], [-1.6, 10.21, 32.1], [0.16, 4.65, 31.58], [-0.14, 8.22, 31.7], [-0.92, 6.4, 30.42], [7.82, 6.28, 52.73], [-0.14, 1.78, 51.47], [-5.77, 6.73, 51.43], [-1.55, 3.76, 50.96], [-4.5, 8.07, 49.85], [-2.84, 2.45, 49.39], [-3.15, 6.14, 49.24], [7.39, 6.91, 48.66], [-4.44, 4.83, 47.66], [-0.2, 1.88, 47.09], [-5.79, 6.74, 46.96], [-1.54, 3.8, 46.41], [-4.49, 8.05, 45.38], [-2.84, 2.49, 44.82], [-3.14, 6.12, 44.75], [7.37, 6.93, 44.21], [-4.44, 4.81, 43.17], [-0.19, 1.86, 42.63], [-5.79, 6.74, 42.57], [-1.54, 3.8, 42.02], [-4.49, 8.05, 40.98], [-2.84, 2.49, 40.43], [-3.14, 6.12, 40.36], [7.37, 6.93, 39.82], [-4.44, 4.81, 38.78], [-0.19, 1.86, 38.24], [-5.79, 6.74, 38.17], [-1.54, 3.8, 37.62], [-4.49, 8.05, 36.59], [-2.84, 2.48, 36.04], [-3.16, 6.14, 35.93], [7.4, 6.96, 35.34], [-4.42, 4.8, 34.32], [-0.18, 1.92, 33.75], [-5.78, 6.71, 33.54], [-1.55, 3.83, 33.15], [-4.52, 8.07, 32.01], [-2.74, 2.42, 31.61], [-3.09, 6.09, 31.27], [-4.0, 4.01, 30.26], [4.87, 4.15, 52.73], [5.76, 6.04, 51.47], [0.14, 10.99, 51.43], [4.36, 8.02, 50.96], [-7.45, 5.94, 49.85], [3.06, 6.71, 49.39], [2.76, 10.4, 49.24], [4.44, 4.78, 48.66], [1.47, 9.08, 47.66], [5.71, 6.13, 47.09], [0.12, 10.99, 46.96], [4.36, 8.05, 46.41], [-7.45, 5.93, 45.38], [3.06, 6.74, 44.82], [2.77, 10.38, 44.75], [4.42, 4.8, 44.21], [1.47, 9.06, 43.17], [5.72, 6.12, 42.63], [0.12, 10.99, 42.57], [4.36, 8.05, 42.02], [-7.45, 5.93, 40.98], [3.06, 6.74, 40.43], [2.77, 10.38, 40.36], [4.42, 4.8, 39.82], [1.47, 9.06, 38.78], [5.72, 6.12, 38.24], [0.12, 10.99, 38.17], [4.36, 8.05, 37.62], [-7.45, 5.93, 36.59], [3.07, 6.73, 36.04], [2.77, 10.4, 35.9], [4.43, 4.81, 35.35], [1.47, 9.06, 34.32], [5.74, 6.11, 33.78], [0.08, 11.0, 33.67], [4.39, 8.06, 33.18], [-7.45, 5.79, 32.01], [3.12, 6.72, 31.6], [2.78, 10.2, 31.72], [1.88, 8.44, 30.36]], "relaxed_positions_A": [[-2.22, 9.16, 8.54], [-4.43, 8.03, 7.75], [-4.43, 6.47, 10.1], [-2.22, 11.1, 10.26], [-2.22, 9.57, 12.42], [-4.43, 8.11, 12.42], [-4.43, 6.38, 14.63], [-2.22, 11.03, 14.63], [-2.22, 9.57, 16.85], [-4.43, 8.11, 16.85], [-4.43, 6.38, 19.07], [-2.22, 11.03, 19.07], [-2.22, 9.57, 21.28], [-4.43, 8.11, 21.28], [-4.44, 6.41, 23.5], [-2.2, 11.02, 23.52], [-2.17, 9.64, 25.82], [-4.42, 8.22, 25.68], [-4.33, 5.99, 27.26], [-2.18, 10.84, 28.17], [2.21, 2.78, 8.54], [-0.0, 1.64, 7.75], [0.0, 0.09, 10.1], [2.21, 4.72, 10.26], [2.22, 3.19, 12.42], [0.0, 1.73, 12.42], [0.0, 0.0, 14.63], [2.22, 4.65, 14.63], [2.22, 3.19, 16.85], [0.0, 1.73, 16.85], [0.0, 0.0, 19.07], [2.22, 4.65, 19.07], [2.22, 3.19, 21.28], [0.0, 1.73, 21.28], [0.04, 12.72, 23.45], [2.2, 4.65, 23.5], [2.18, 3.32, 25.82], [0.03, 1.74, 25.63], [-0.08, 12.39, 27.37], [2.19, 4.45, 28.16], [2.21, 9.16, 8.54], [-0.0, 8.03, 7.75], [0.0, 6.47, 10.1], [2.21, 11.1, 10.26], [2.22, 9.57, 12.42], [0.0, 8.11, 12.42], [0.0, 6.38, 14.63], [2.22, 11.03, 14.63], [2.22, 9.57, 16.85], [0.0, 8.11, 16.85], [0.0, 6.38, 19.07], [2.22, 11.03, 19.07], [2.22, 9.57, 21.28], [0.0, 8.11, 21.28], [0.01, 6.41, 23.54], [2.25, 11.0, 23.51], [2.21, 9.59, 25.79], [0.01, 8.1, 25.8], [0.06, 6.21, 27.84], [2.24, 11.04, 27.98], [-2.22, 2.78, 8.54], [4.43, 8.03, 7.75], [4.43, 6.47, 10.1], [-2.22, 4.72, 10.26], [-2.22, 3.19, 12.42], [4.43, 8.11, 12.42], [4.43, 6.38, 14.63], [-2.22, 4.65, 14.63], [-2.22, 3.19, 16.85], [4.43, 8.11, 16.85], [4.43, 6.38, 19.07], [-2.22, 4.65, 19.07], [-2.22, 3.19, 21.28], [4.43, 8.11, 21.28], [4.43, 6.36, 23.48], [-2.22, 4.68, 23.45], [-2.24, 3.09, 25.57], [4.4, 8.05, 25.75], [4.42, 5.91, 27.51], [-2.13, 4.44, 27.78], [1.91, 2.03, 52.66], [2.81, 3.91, 51.41], [-2.82, 8.86, 51.37], [1.4, 5.89, 50.89], [-1.55, 10.2, 49.79], [0.11, 4.58, 49.32], [-0.19, 8.27, 49.18], [1.48, 2.66, 48.6], [-1.49, 6.95, 47.59], [2.75, 4.01, 47.02], [-2.84, 8.87, 46.9], [1.41, 5.92, 46.34], [-1.54, 10.18, 45.31], [0.11, 4.61, 44.76], [-0.18, 8.25, 44.69], [1.46, 2.68, 44.15], [-1.48, 6.93, 43.1], [2.76, 3.99, 42.57], [-2.84, 8.87, 42.5], [1.41, 5.92, 41.95], [-1.54, 10.18, 40.92], [0.11, 4.61, 40.36], [-0.18, 8.25, 40.29], [1.46, 2.68, 39.75], [-1.48, 6.93, 38.71], [2.76, 3.99, 38.17], [-2.84, 8.87, 38.11], [1.41, 5.92, 37.55], [-1.54, 10.18, 36.52], [0.12, 4.61, 35.97], [-0.2, 8.25, 35.88], [1.47, 2.69, 35.31], [-1.47, 6.91, 34.32], [2.78, 3.99, 33.72], [-2.9, 8.83, 33.65], [1.46, 5.94, 33.18], [-1.59, 10.21, 32.14], [0.14, 4.63, 31.56], [-0.13, 8.2, 31.76], [-0.92, 6.41, 30.44], [7.82, 6.28, 52.66], [-0.14, 1.78, 51.41], [-5.77, 6.73, 51.37], [-1.55, 3.76, 50.89], [-4.5, 8.07, 49.79], [-2.85, 2.45, 49.32], [-3.15, 6.15, 49.18], [7.39, 6.91, 48.6], [-4.44, 4.83, 47.59], [-0.2, 1.88, 47.02], [-5.79, 6.74, 46.9], [-1.54, 3.8, 46.34], [-4.49, 8.05, 45.31], [-2.85, 2.49, 44.76], [-3.14, 6.12, 44.69], [7.37, 6.93, 44.15], [-4.44, 4.81, 43.1], [-0.19, 1.86, 42.57], [-5.79, 6.74, 42.5], [-1.54, 3.8, 41.95], [-4.49, 8.05, 40.92], [-2.85, 2.49, 40.36], [-3.14, 6.12, 40.29], [7.37, 6.93, 39.75], [-4.44, 4.81, 38.71], [-0.19, 1.86, 38.17], [-5.79, 6.74, 38.11], [-1.54, 3.8, 37.55], [-4.49, 8.05, 36.52], [-2.84, 2.49, 35.98], [-3.15, 6.12, 35.89], [7.4, 6.97, 35.31], [-4.41, 4.78, 34.3], [-0.18, 1.91, 33.72], [-5.79, 6.71, 33.56], [-1.56, 3.83, 33.14], [-4.51, 8.06, 32.02], [-2.75, 2.42, 31.57], [-3.08, 6.05, 31.3], [-4.02, 4.0, 30.27], [4.87, 4.15, 52.66], [5.76, 6.04, 51.41], [0.14, 10.99, 51.37], [4.36, 8.02, 50.89], [-7.45, 5.94, 49.79], [3.06, 6.71, 49.32], [2.76, 10.4, 49.18], [4.43, 4.78, 48.6], [1.47, 9.08, 47.59], [5.71, 6.13, 47.02], [0.11, 10.99, 46.9], [4.36, 8.05, 46.34], [-7.45, 5.93, 45.31], [3.06, 6.74, 44.76], [2.77, 10.38, 44.69], [4.42, 4.81, 44.15], [1.47, 9.06, 43.1], [5.72, 6.12, 42.57], [0.11, 10.99, 42.5], [4.36, 8.05, 41.95], [-7.45, 5.93, 40.92], [3.06, 6.74, 40.36], [2.77, 10.38, 40.29], [4.42, 4.81, 39.75], [1.47, 9.06, 38.71], [5.72, 6.12, 38.17], [0.11, 10.99, 38.11], [4.36, 8.05, 37.55], [-7.45, 5.93, 36.52], [3.07, 6.73, 35.98], [2.77, 10.39, 35.86], [4.43, 4.82, 35.32], [1.48, 9.05, 34.29], [5.74, 6.11, 33.74], [0.08, 11.01, 33.7], [4.39, 8.06, 33.15], [-7.43, 5.78, 32.02], [3.13, 6.72, 31.57], [2.79, 10.18, 31.77], [1.86, 8.44, 30.4]], "largest_force_eV_per_A": 0.05}, "run_times": ["structure search with the learned potential PET-MAD and D3 (200 atoms): 496 s on 16 vCPUs (AMD EPYC).", "r²SCAN+rVV10 potentials and edges of a bulk crystal in our DFT code, 2 runs (4 to 8 atoms): 5 to 6 s each on 16 vCPUs (AMD EPYC, Intel Xeon).", "HSE06 band edges of a bulk crystal in our DFT code, 2 runs (4 to 8 atoms): 6 to 8 s each on 16 vCPUs (AMD EPYC).", "r²SCAN+rVV10 relaxation of a slab in our DFT code, 5 runs (80 to 200 atoms): 72 to 957 s each on 16 vCPUs (AMD EPYC, Intel Xeon).", "r²SCAN+rVV10 single point of a slab in our DFT code, 5 runs (80 to 200 atoms): 45 to 251 s each on 16 vCPUs (AMD EPYC, Intel Xeon)."]}